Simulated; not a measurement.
{"formula": "Fe2Co4AlSi", "space_group": "R-3m", "property": "Bader charges", "method": {"name": "r²SCAN, with Bader's analysis of the density", "program": "our DFT code", "known_error": "In our tests on over 100 crystals, our DFT code's and VASP's mean charges of an element differed by 0.01 e in the median, and by about 0.3 e at most, in perchlorates, where our DFT code's match a calculation with all the electrons."}, "notes": ["Sites are numbered by element in the order of the structure's list, and are given only where an element's atoms differ by 0.05 e or more.", "A Bader charge is not an oxidation state: in a salt it's usually smaller, and in an alloy it also counts how the atoms share the space.", "Our own script averages the atoms' charges, and gives any maximum of the density on a bond between two like atoms of a non-metal or metalloid to those atoms.", "Electrons between the atoms, as in an electride, count as an atom's unless the density has a maximum there.", "The remaining notes are on the crystal's structure and ground state.", "r²SCAN can give a metal moments that are too large, or that the real one lacks, and can choose the wrong order."], "structure": {"cell": {"a": 3.979, "c": 19.494}, "sites": [["Fe", "6c", 0, 0, 0.2507], ["Co", "6c", 0, 0, 0.1273], ["Co", "6c", 0, 0, 0.3775], ["Al", "3a", 0, 0, 0], ["Si", "3b", 0, 0, 0.5]], "relaxed_in": "r²SCAN", "starting_structure": "a guess, made by putting other elements into another crystal's structure, and relaxing or resizing it with learned potentials"}, "values": {"mean_charges_e": {"Fe": 0.34, "Co": -0.69, "Al": 1.95, "Si": 0.11}, "charges_of_unlike_sites_e": {"Co1": -0.46, "Co2": -0.91}, "mean_basin_volumes_Å3": {"Fe": 10.4, "Co": 12.8, "Al": 5.2, "Si": 11.8}}, "ground_state": {"method": "r²SCAN", "program": "our DFT code", "energy_above_hull_meV_per_atom": 0, "magnetic_order": "ferromagnetic"}, "run_times": {"this_property": ["Our DFT code, r²SCAN single point with Bader charges (8 atoms, 1,323 k-points, spin-polarised): 26 s on 16 vCPUs (AMD EPYC)."]}}